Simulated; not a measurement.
{"series": "added HF, on bare MgO(100)", "what_changes": "the coverage", "about": "These values are gathered from the members' own records, and the series may have further members that aren't given here. A pair of members is compared in the methods that have both. The methods disagree on it if two put it in opposite orders, each by more than any stated margin, and it's otherwise too close to tell if one is within that margin. Signs are counted likewise. A percentage is null where the mean size is within the margin. Agreement between methods doesn't show that they're right.", "quantities": [{"quantity": "the mean energy of HF(g) → HF(surface, split or whole), in eV", "methods_and_checks": ["r²SCAN+rVV10, on the lowest structures that a search on learned potentials and DFT's relaxations found. A mean or a change counts from the starting surface. RPBE, rev-vdW-DF2 and HSE06 are single points on the r²SCAN+rVV10 structures and lattice, and of those only rev-vdW-DF2 has dispersion. The cell keeps the untreated lattice, so a modified layer can be strained. Energies have no zero-point, thermal or spin–orbit terms, and none is a barrier. These values haven't been checked against measurements."], "members": [{"member": "0.7 per nm², or 1/16 for each (1×1) cell of the unreconstructed face", "note": "The added atoms lie on the surface, and break none of its back bonds. Still whole: 0 of the 1 HF.", "r²SCAN+rVV10": -1.14, "RPBE": -0.66, "rev-vdW-DF2": -0.97, "HSE06": -0.96}, {"member": "2.8 per nm², or 1/4 for each (1×1) cell of the unreconstructed face", "note": "Back bonds broken in the cell: 7. Added atoms that lie beneath a neighbour, other than H on N, O or a halogen: 1. Atoms other than H, N, O, S and halogens that lie over 1.2 Å from the starting places that they best match: 1 Mg (up to 2.8 Å; 1 lifted by over 1.5 Å, and at most 2.1). Still whole: 0 of the 4 HF.", "r²SCAN+rVV10": -1.61, "RPBE": -1.08, "rev-vdW-DF2": -1.4, "HSE06": -1.4}, {"member": "5.7 per nm², or 1/2 for each (1×1) cell of the unreconstructed face", "note": "Back bonds broken in the cell: 22. Added atoms that lie beneath a neighbour, other than H on N, O or a halogen: 0. Atoms other than H, N, O, S and halogens that lie over 1.2 Å from the starting places that they best match: 4 Mg (up to 5.1 Å; 4 lifted by over 1.5 Å, and at most 2.1). Still whole: 0 of the 8 HF. New bonds among the surface's own atoms: 6 Mg–O.", "r²SCAN+rVV10": -1.98, "RPBE": -1.44, "rev-vdW-DF2": -1.75, "HSE06": -1.78}, {"member": "8.5 per nm², or 3/4 for each (1×1) cell of the unreconstructed face", "note": "Back bonds broken in the cell: 26. Added atoms that lie beneath a neighbour, other than H on N, O or a halogen: 0. Atoms other than H, N, O, S and halogens that lie over 1.2 Å from the starting places that they best match: 4 Mg (up to 5.2 Å; 4 lifted by over 1.5 Å, and at most 2.2). Still whole: 0 of the 12 HF. New bonds among the surface's own atoms: 4 Mg–O. Formed, and still on the surface: 3 H₂O (3 bonded to an atom of the surface).", "r²SCAN+rVV10": -1.88, "RPBE": -1.38, "rev-vdW-DF2": -1.67, "HSE06": -1.68}, {"member": "11.4 per nm², or 1 for each (1×1) cell of the unreconstructed face", "note": "Back bonds broken in the cell: 40. Added atoms that lie beneath a neighbour, other than H on N, O or a halogen: 0. Atoms other than H, N, O, S and halogens that lie over 1.2 Å from the starting places that they best match: 8 Mg (up to 3.2 Å; 8 lifted by over 1.5 Å, and at most 2.3). With so many moved, another matching of the atoms could give far fewer broken and new bonds. Still whole: 0 of the 16 HF. New bonds among the surface's own atoms: 8 Mg–O.", "r²SCAN+rVV10": -1.74, "RPBE": -1.34, "rev-vdW-DF2": -1.58, "HSE06": -1.56}, {"member": "17.0 per nm², or 3/2 for each (1×1) cell of the unreconstructed face", "note": "Back bonds broken in the cell: 53. Added atoms that lie beneath a neighbour, other than H on N, O or a halogen: 9. Atoms other than H, N, O, S and halogens that lie over 1.2 Å from the starting places that they best match: 8 Mg (up to 4.9 Å; 8 lifted by over 1.5 Å, and at most 3.6). With so many moved, another matching of the atoms could give far fewer broken and new bonds. Still whole: 0 of the 24 HF. New bonds among the surface's own atoms: 4 Mg–O. Formed, and still on the surface: 4 H₂O (4 bonded to an atom of the surface).", "r²SCAN+rVV10": -1.62, "RPBE": -1.26, "rev-vdW-DF2": -1.48, "HSE06": -1.46}], "agreement": {"margin": 0.03, "all methods": {"on_each_member's_sign": {"agree": 6, "disagree": 0}, "on_each_pair's_order": {"agree": 14, "disagree": 0, "too_close_to_tell": 1}}, "RPBE against r²SCAN+rVV10": {"on_each_member's_sign": {"agree": 6, "disagree": 0}, "on_each_pair's_order": {"agree": 14, "disagree": 0, "too_close_to_tell": 1}, "mean_difference": 0.468, "mean_absolute_difference_as_percent_of_the_mean_size": 28.2, "mean_absolute_difference_in_changes_between_members_as_percent_of_their_mean_size": 25.5}, "rev-vdW-DF2 against r²SCAN+rVV10": {"on_each_member's_sign": {"agree": 6, "disagree": 0}, "on_each_pair's_order": {"agree": 14, "disagree": 0, "too_close_to_tell": 1}, "mean_difference": 0.187, "mean_absolute_difference_as_percent_of_the_mean_size": 11.2, "mean_absolute_difference_in_changes_between_members_as_percent_of_their_mean_size": 12.5}, "HSE06 against r²SCAN+rVV10": {"on_each_member's_sign": {"agree": 6, "disagree": 0}, "on_each_pair's_order": {"agree": 14, "disagree": 0, "too_close_to_tell": 1}, "mean_difference": 0.188, "mean_absolute_difference_as_percent_of_the_mean_size": 11.3, "mean_absolute_difference_in_changes_between_members_as_percent_of_their_mean_size": 6.4}}}, {"quantity": "the rise of the vacuum level over the slab's inside, in eV", "methods_and_checks": [{"for": ["0.7 per nm², or 1/16 for each (1×1) cell of the unreconstructed face"], "about": "r²SCAN+rVV10, on the lowest structures that a search on learned potentials and DFT's relaxations found. A mean or a change counts from the starting surface. RPBE, rev-vdW-DF2 and HSE06 are single points on the r²SCAN+rVV10 structures and lattice, and of those only rev-vdW-DF2 has dispersion. The cell keeps the untreated lattice, so a modified layer can be strained. Energies have no zero-point, thermal or spin–orbit terms, and none is a barrier. These values haven't been checked against measurements."}, {"for": ["2.8 per nm², or 1/4 for each (1×1) cell of the unreconstructed face", "5.7 per nm², or 1/2 for each (1×1) cell of the unreconstructed face", "8.5 per nm², or 3/4 for each (1×1) cell of the unreconstructed face", "11.4 per nm², or 1 for each (1×1) cell of the unreconstructed face", "17.0 per nm², or 3/2 for each (1×1) cell of the unreconstructed face"], "about": "r²SCAN+rVV10, on the lowest structures that a search on learned potentials and DFT's relaxations found. A mean or a change counts from the starting surface. RPBE, rev-vdW-DF2 and HSE06 are single points on the r²SCAN+rVV10 structures and lattice, and of those only rev-vdW-DF2 has dispersion. The cell keeps the untreated lattice, so a modified layer can be strained. Energies have no zero-point, thermal or spin–orbit terms, and none is a barrier. These values haven't been checked against measurements. A rebuilt layer's shift of levels depends on the structure that its search ended in, which all the methods share. In 76 such layers a second search moved it by a mean 22% (0.24 eV) in r²SCAN+rVV10, and by up to 2 eV, with a change of sign. It moved 78 plain overlayers' shifts by a mean 4%, and seven of those by 0.05 to 0.5 eV."}], "members": [{"member": "0.7 per nm², or 1/16 for each (1×1) cell of the unreconstructed face", "r²SCAN+rVV10": 0.52, "RPBE": 0.52, "rev-vdW-DF2": 0.5, "HSE06": 0.55}, {"member": "2.8 per nm², or 1/4 for each (1×1) cell of the unreconstructed face", "r²SCAN+rVV10": 0.64, "RPBE": 0.64, "rev-vdW-DF2": 0.61, "HSE06": 0.69}, {"member": "5.7 per nm², or 1/2 for each (1×1) cell of the unreconstructed face", "r²SCAN+rVV10": -0.88, "RPBE": -0.81, "rev-vdW-DF2": -0.87, "HSE06": -0.8}, {"member": "8.5 per nm², or 3/4 for each (1×1) cell of the unreconstructed face", "r²SCAN+rVV10": 0.0, "RPBE": 0.04, "rev-vdW-DF2": -0.05, "HSE06": 0.11}, {"member": "11.4 per nm², or 1 for each (1×1) cell of the unreconstructed face", "r²SCAN+rVV10": 0.06, "RPBE": 0.09, "rev-vdW-DF2": 0.03, "HSE06": 0.17}, {"member": "17.0 per nm², or 3/2 for each (1×1) cell of the unreconstructed face", "r²SCAN+rVV10": 2.29, "RPBE": 2.3, "rev-vdW-DF2": 2.15, "HSE06": 2.44}], "agreement": {"margin": 0.03, "all methods": {"on_each_member's_sign": {"agree": 4, "disagree": 1, "too_close_to_tell": 1}, "on_each_pair's_order": {"agree": 15, "disagree": 0}}, "RPBE against r²SCAN+rVV10": {"on_each_member's_sign": {"agree": 5, "disagree": 0, "too_close_to_tell": 1}, "on_each_pair's_order": {"agree": 15, "disagree": 0}, "mean_difference": 0.025, "mean_absolute_difference_as_percent_of_the_mean_size": 3.4, "mean_absolute_difference_in_changes_between_members_as_percent_of_their_mean_size": 2.7}, "rev-vdW-DF2 against r²SCAN+rVV10": {"on_each_member's_sign": {"agree": 4, "disagree": 0, "too_close_to_tell": 2}, "on_each_pair's_order": {"agree": 15, "disagree": 0}, "mean_difference": -0.0433, "mean_absolute_difference_as_percent_of_the_mean_size": 6.4, "mean_absolute_difference_in_changes_between_members_as_percent_of_their_mean_size": 4.6}, "HSE06 against r²SCAN+rVV10": {"on_each_member's_sign": {"agree": 5, "disagree": 0, "too_close_to_tell": 1}, "on_each_pair's_order": {"agree": 15, "disagree": 0}, "mean_difference": 0.0883, "mean_absolute_difference_as_percent_of_the_mean_size": 12.1, "mean_absolute_difference_in_changes_between_members_as_percent_of_their_mean_size": 4.4}}}, {"quantity": "the energy to take off MgF₂(g), in eV", "methods_and_checks": ["r²SCAN+rVV10. Each value is one local removal from the lowest structure that a search found, with ligands from within 5 Å. What stays behind was only relaxed, so a value is an upper bound, and can jump by several eV between members with the atom that was within reach and how well its hole heals. All the methods share those structures, so their agreement doesn't make such a jump a trend in etching. None has been checked against a measurement. RPBE, rev-vdW-DF2 and HSE06 are single points on the r²SCAN+rVV10 structures and lattice, and of those only rev-vdW-DF2 has dispersion. The cell keeps the untreated lattice, so a modified layer can be strained. Energies have no zero-point, thermal or spin–orbit terms, and none is a barrier."], "members": [{"member": "2.8 per nm², or 1/4 for each (1×1) cell of the unreconstructed face", "note": "Bonds cut: 1 Mg–O and 3 Mg–F. It had 2 of its 2 ligands already.", "r²SCAN+rVV10": 4.41, "RPBE": 2.91, "rev-vdW-DF2": 3.78, "HSE06": 3.81}, {"member": "5.7 per nm², or 1/2 for each (1×1) cell of the unreconstructed face", "note": "Bonds cut: 3 Mg–O and 5 Mg–F. It had 2 of its 2 ligands already.", "r²SCAN+rVV10": 6.65, "RPBE": 4.53, "rev-vdW-DF2": 5.82, "HSE06": 5.74}, {"member": "8.5 per nm², or 3/4 for each (1×1) cell of the unreconstructed face", "note": "Bonds cut: 3 Mg–O and 5 Mg–F. It had 2 of its 2 ligands already.", "r²SCAN+rVV10": 5.7, "RPBE": 4.16, "rev-vdW-DF2": 4.98, "HSE06": 5.05}, {"member": "11.4 per nm², or 1 for each (1×1) cell of the unreconstructed face", "note": "Bonds cut: 2 Mg–F and 3 Mg–O. It had 2 of its 2 ligands already.", "r²SCAN+rVV10": 5.67, "RPBE": 4.31, "rev-vdW-DF2": 5.08, "HSE06": 5.02}, {"member": "17.0 per nm², or 3/2 for each (1×1) cell of the unreconstructed face", "note": "Bonds cut: 1 Mg–O and 3 Mg–F. It had 2 of its 2 ligands already.", "r²SCAN+rVV10": 3.9, "RPBE": 2.75, "rev-vdW-DF2": 3.44, "HSE06": 3.39}], "agreement": {"margin": 0.03, "all methods": {"on_each_member's_sign": {"agree": 5, "disagree": 0}, "on_each_pair's_order": {"agree": 9, "disagree": 0, "too_close_to_tell": 1}}, "RPBE against r²SCAN+rVV10": {"on_each_member's_sign": {"agree": 5, "disagree": 0}, "on_each_pair's_order": {"agree": 9, "disagree": 0, "too_close_to_tell": 1}, "mean_difference": -1.53, "mean_absolute_difference_as_percent_of_the_mean_size": 29.1, "mean_absolute_difference_in_changes_between_members_as_percent_of_their_mean_size": 31.2}, "rev-vdW-DF2 against r²SCAN+rVV10": {"on_each_member's_sign": {"agree": 5, "disagree": 0}, "on_each_pair's_order": {"agree": 9, "disagree": 0, "too_close_to_tell": 1}, "mean_difference": -0.646, "mean_absolute_difference_as_percent_of_the_mean_size": 12.3, "mean_absolute_difference_in_changes_between_members_as_percent_of_their_mean_size": 12.8}, "HSE06 against r²SCAN+rVV10": {"on_each_member's_sign": {"agree": 5, "disagree": 0}, "on_each_pair's_order": {"agree": 9, "disagree": 0, "too_close_to_tell": 1}, "mean_difference": -0.664, "mean_absolute_difference_as_percent_of_the_mean_size": 12.6, "mean_absolute_difference_in_changes_between_members_as_percent_of_their_mean_size": 12.5}}}, {"quantity": "the energy to take off H₂O(g), in eV", "methods_and_checks": ["r²SCAN+rVV10. Each value is one local removal from the lowest structure that a search found, with ligands from within 5 Å. What stays behind was only relaxed, so a value is an upper bound, and can jump by several eV between members with the atom that was within reach and how well its hole heals. All the methods share those structures, so their agreement doesn't make such a jump a trend in etching. None has been checked against a measurement. RPBE, rev-vdW-DF2 and HSE06 are single points on the r²SCAN+rVV10 structures and lattice, and of those only rev-vdW-DF2 has dispersion. The cell keeps the untreated lattice, so a modified layer can be strained. Energies have no zero-point, thermal or spin–orbit terms, and none is a barrier."], "members": [{"member": "2.8 per nm², or 1/4 for each (1×1) cell of the unreconstructed face", "note": "Bonds cut: 2 Mg–O and 1 O–H. It had 1 of its 2 ligands, and took 1 from other atoms.", "r²SCAN+rVV10": 2.15, "RPBE": 1.29, "rev-vdW-DF2": 1.84, "HSE06": 1.83}, {"member": "5.7 per nm², or 1/2 for each (1×1) cell of the unreconstructed face", "note": "Bonds cut: 3 Mg–O and 1 O–H. It had 1 of its 2 ligands, and took 1 from other atoms.", "r²SCAN+rVV10": 3.88, "RPBE": 2.78, "rev-vdW-DF2": 3.45, "HSE06": 3.45}, {"member": "8.5 per nm², or 3/4 for each (1×1) cell of the unreconstructed face", "note": "Bonds cut: 1 Mg–O. It had 2 of its 2 ligands already.", "r²SCAN+rVV10": 1.01, "RPBE": 0.57, "rev-vdW-DF2": 0.88, "HSE06": 0.78}, {"member": "11.4 per nm², or 1 for each (1×1) cell of the unreconstructed face", "note": "Bonds cut: 3 Mg–O and 1 O–H. It had 1 of its 2 ligands, and took 1 from other atoms.", "r²SCAN+rVV10": 4.0, "RPBE": 3.16, "rev-vdW-DF2": 3.68, "HSE06": 3.64}, {"member": "17.0 per nm², or 3/2 for each (1×1) cell of the unreconstructed face", "note": "Bonds cut: 1 Mg–O. It had 2 of its 2 ligands already.", "r²SCAN+rVV10": 1.05, "RPBE": 0.16, "rev-vdW-DF2": 0.8, "HSE06": 0.71}], "agreement": {"margin": 0.03, "all methods": {"on_each_member's_sign": {"agree": 5, "disagree": 0}, "on_each_pair's_order": {"agree": 9, "disagree": 1}}, "RPBE against r²SCAN+rVV10": {"on_each_member's_sign": {"agree": 5, "disagree": 0}, "on_each_pair's_order": {"agree": 9, "disagree": 1}, "mean_difference": -0.826, "mean_absolute_difference_as_percent_of_the_mean_size": 34.2, "mean_absolute_difference_in_changes_between_members_as_percent_of_their_mean_size": 15.6}, "rev-vdW-DF2 against r²SCAN+rVV10": {"on_each_member's_sign": {"agree": 5, "disagree": 0}, "on_each_pair's_order": {"agree": 9, "disagree": 1}, "mean_difference": -0.288, "mean_absolute_difference_as_percent_of_the_mean_size": 11.9, "mean_absolute_difference_in_changes_between_members_as_percent_of_their_mean_size": 7.6}, "HSE06 against r²SCAN+rVV10": {"on_each_member's_sign": {"agree": 5, "disagree": 0}, "on_each_pair's_order": {"agree": 9, "disagree": 1}, "mean_difference": -0.336, "mean_absolute_difference_as_percent_of_the_mean_size": 13.9, "mean_absolute_difference_in_changes_between_members_as_percent_of_their_mean_size": 5.0}}}]}